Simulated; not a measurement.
{"formula": "Sr3MgSiN4", "space_group": "Pnna", "property": "infrared spectrum", "method": {"name": "r²SCAN, from the harmonic vibrations at Γ and the Born charges", "program": "dft", "known_error": "In our tests of r²SCAN on 200 measured infrared and Raman lines of 41 crystals, half of the frequencies were within 1.6% and nine in ten within 7%, soft ones worst, but no intensity was compared with a measurement."}, "notes": ["By symmetry, the optical modes are 12Ag + 13B1g + 15B2g + 14B3g, seen in Raman spectra alone; 12B1u + 14B2u + 13B3u, seen in infrared spectra alone; and 12Au, seen in neither.", "Only a few kinds of bond are examined in naming a mode's motion, so it may also stretch others.", "The lines are at their harmonic, transverse frequencies. Stability away from Γ wasn't calculated. Intensities are areas, averaged over directions and for a mole of the formula as it's written. A relative one has the largest as 100, and is null where symmetry forbids the line. Brackets give the direction of the field that is absorbed. Only the main shares of the kinetic energy are given.", "The remaining notes are on the crystal's structure and ground state.", "The gap in r²SCAN is typically 20 to 30% too narrow, by our tests."], "caution": "Some of these results are doubtful; see the notes after them.", "values": {"infrared_active_lines": 39, "strongest_line_cm-1": 647, "its_intensity_km_per_mol": 1393, "total_intensity_km_per_mol": 8552, "highest_polar_longitudinal_frequency_cm-1": 790, "lines": [{"frequency_cm-1": 45, "symmetry": "B2g", "relative_intensity": null, "raman_active": true, "kinetic_energy": "Sr 80%"}, {"frequency_cm-1": 70, "symmetry": "B2u (∥ b)", "relative_intensity": 2, "raman_active": false, "kinetic_energy": "Sr 76%"}, {"frequency_cm-1": 73, "symmetry": "Au", "relative_intensity": null, "raman_active": false, "kinetic_energy": "Sr 84%"}, {"frequency_cm-1": 79, "symmetry": "B3u (∥ a)", "relative_intensity": 0, "raman_active": false, "kinetic_energy": "Sr 97%"}, {"frequency_cm-1": 81, "symmetry": "B2u (∥ b)", "relative_intensity": 0, "raman_active": false, "kinetic_energy": "Sr 77%, N 21%"}, {"frequency_cm-1": 85, "symmetry": "B3g", "relative_intensity": null, "raman_active": true, "kinetic_energy": "Sr 95%"}, {"frequency_cm-1": 96, "symmetry": "B2g", "relative_intensity": null, "raman_active": true, "kinetic_energy": "Sr 82%"}, {"frequency_cm-1": 98, "symmetry": "B3g", "relative_intensity": null, "raman_active": true, "kinetic_energy": "Sr 72%, N 16%"}, {"frequency_cm-1": 103, "symmetry": "B1g", "relative_intensity": null, "raman_active": true, "kinetic_energy": "Sr 96%"}, {"frequency_cm-1": 104, "symmetry": "Ag", "relative_intensity": null, "raman_active": true, "kinetic_energy": "Sr 94%"}, {"frequency_cm-1": 104, "symmetry": "B2g", "relative_intensity": null, "raman_active": true, "kinetic_energy": "Sr 84%"}, {"frequency_cm-1": 109, "symmetry": "B2u (∥ b)", "relative_intensity": 0, "raman_active": false, "kinetic_energy": "Sr 93%"}, {"frequency_cm-1": 111, "symmetry": "Ag", "relative_intensity": null, "raman_active": true, "kinetic_energy": "Sr 95%"}, {"frequency_cm-1": 114, "symmetry": "B1u (∥ c)", "relative_intensity": 0, "raman_active": false, "kinetic_energy": "Sr 99%"}, {"frequency_cm-1": 114, "symmetry": "B3u (∥ a)", "relative_intensity": 0, "raman_active": false, "kinetic_energy": "Sr 98%"}, {"frequency_cm-1": 118, "symmetry": "B3g", "relative_intensity": null, "raman_active": true, "kinetic_energy": "Sr 88%"}, {"frequency_cm-1": 126, "symmetry": "B3u (∥ a)", "relative_intensity": 3, "raman_active": false, "kinetic_energy": "Sr 94%"}, {"frequency_cm-1": 132, "symmetry": "B1g", "relative_intensity": null, "raman_active": true, "kinetic_energy": "Sr 98%"}, {"frequency_cm-1": 133, "symmetry": "Au", "relative_intensity": null, "raman_active": false, "kinetic_energy": "Sr 98%"}, {"frequency_cm-1": 139, "symmetry": "B2u (∥ b)", "relative_intensity": 2, "raman_active": false, "kinetic_energy": "Sr 80%"}, {"frequency_cm-1": 145, "symmetry": "B1u (∥ c)", "relative_intensity": 2, "raman_active": false, "kinetic_energy": "Sr 94%"}, {"frequency_cm-1": 148, "symmetry": "B3g", "relative_intensity": null, "raman_active": true, "kinetic_energy": "Sr 90%"}, {"frequency_cm-1": 150, "symmetry": "B1g", "relative_intensity": null, "raman_active": true, "kinetic_energy": "Sr 95%"}, {"frequency_cm-1": 158, "symmetry": "B2g", "relative_intensity": null, "raman_active": true, "kinetic_energy": "Sr 68%, N 15%"}, {"frequency_cm-1": 158, "symmetry": "B2u (∥ b)", "relative_intensity": 12, "raman_active": false, "kinetic_energy": "Sr 42%, N 38%"}, {"frequency_cm-1": 159, "symmetry": "B3u (∥ a)", "relative_intensity": 0, "raman_active": false, "kinetic_energy": "Sr 96%"}, {"frequency_cm-1": 159, "symmetry": "B2g", "relative_intensity": null, "raman_active": true, "kinetic_energy": "Sr 79%"}, {"frequency_cm-1": 163, "symmetry": "Au", "relative_intensity": null, "raman_active": false, "kinetic_energy": "Sr 95%"}, {"frequency_cm-1": 166, "symmetry": "Ag", "relative_intensity": null, "raman_active": true, "kinetic_energy": "Sr 97%"}, {"frequency_cm-1": 167, "symmetry": "Au", "relative_intensity": null, "raman_active": false, "kinetic_energy": "Sr 94%"}, {"frequency_cm-1": 169, "symmetry": "B1u (∥ c)", "relative_intensity": 0, "raman_active": false, "kinetic_energy": "Sr 97%"}, {"frequency_cm-1": 175, "symmetry": "B1g", "relative_intensity": null, "raman_active": true, "kinetic_energy": "Sr 95%"}, {"frequency_cm-1": 175, "symmetry": "B3g", "relative_intensity": null, "raman_active": true, "kinetic_energy": "Sr 84%"}, {"frequency_cm-1": 177, "symmetry": "Ag", "relative_intensity": null, "raman_active": true, "kinetic_energy": "Sr 97%"}, {"frequency_cm-1": 183, "symmetry": "B2u (∥ b)", "relative_intensity": 14, "raman_active": false, "kinetic_energy": "N 45%, Sr 31%"}, {"frequency_cm-1": 184, "symmetry": "B3u (∥ a)", "relative_intensity": 35, "raman_active": false, "kinetic_energy": "N 67%, Sr 20%"}, {"frequency_cm-1": 188, "symmetry": "B2g", "relative_intensity": null, "raman_active": true, "kinetic_energy": "Sr 65%, N 17%"}, {"frequency_cm-1": 195, "symmetry": "B1u (∥ c)", "relative_intensity": 62, "raman_active": false, "kinetic_energy": "N 46%, Sr 31%", "motion": "shifts SiN₄ groups"}, {"frequency_cm-1": 208, "symmetry": "Au", "relative_intensity": null, "raman_active": false, "kinetic_energy": "N 64%, Si 19%, Sr 15%", "motion": "shifts SiN₄ groups"}, {"frequency_cm-1": 211, "symmetry": "B2g", "relative_intensity": null, "raman_active": true, "kinetic_energy": "N 81%", "motion": "turns SiN₄ groups"}, {"frequency_cm-1": 216, "symmetry": "B3g", "relative_intensity": null, "raman_active": true, "kinetic_energy": "Sr 55%, N 35%"}, {"frequency_cm-1": 218, "symmetry": "B2g", "relative_intensity": null, "raman_active": true, "kinetic_energy": "N 65%, Sr 18%"}, {"frequency_cm-1": 224, "symmetry": "B2u (∥ b)", "relative_intensity": 0, "raman_active": false, "kinetic_energy": "N 79%", "motion": "turns SiN₄ groups"}, {"frequency_cm-1": 229, "symmetry": "B1g", "relative_intensity": null, "raman_active": true, "kinetic_energy": "Mg 40%, N 36%, Si 15%"}, {"frequency_cm-1": 232, "symmetry": "Ag", "relative_intensity": null, "raman_active": true, "kinetic_energy": "N 60%, Si 17%"}, {"frequency_cm-1": 254, "symmetry": "B3u (∥ a)", "relative_intensity": 20, "raman_active": false, "kinetic_energy": "N 73%, Sr 15%", "motion": "turns SiN₄ groups"}, {"frequency_cm-1": 271, "symmetry": "B2u (∥ b)", "relative_intensity": 5, "raman_active": false, "kinetic_energy": "Mg 42%, N 31%, Sr 20%"}, {"frequency_cm-1": 275, "symmetry": "B2g", "relative_intensity": null, "raman_active": true, "kinetic_energy": "Mg 53%, N 30%"}, {"frequency_cm-1": 276, "symmetry": "B3g", "relative_intensity": null, "raman_active": true, "kinetic_energy": "N 86%", "motion": "turns SiN₄ groups"}, {"frequency_cm-1": 286, "symmetry": "Au", "relative_intensity": null, "raman_active": false, "kinetic_energy": "Mg 64%, N 28%"}, {"frequency_cm-1": 288, "symmetry": "Ag", "relative_intensity": null, "raman_active": true, "kinetic_energy": "Mg 52%, N 30%"}, {"frequency_cm-1": 297, "symmetry": "B1u (∥ c)", "relative_intensity": 5, "raman_active": false, "kinetic_energy": "Mg 69%, N 16%"}, {"frequency_cm-1": 307, "symmetry": "B1g", "relative_intensity": null, "raman_active": true, "kinetic_energy": "Mg 43%, N 37%, Si 15%"}, {"frequency_cm-1": 309, "symmetry": "B3u (∥ a)", "relative_intensity": 5, "raman_active": false, "kinetic_energy": "Mg 56%, N 28%, Si 16%"}, {"frequency_cm-1": 309, "symmetry": "B3g", "relative_intensity": null, "raman_active": true, "kinetic_energy": "Mg 55%, N 27%, Si 16%"}, {"frequency_cm-1": 341, "symmetry": "B1g", "relative_intensity": null, "raman_active": true, "kinetic_energy": "N 92%", "motion": "bends SiN₄ groups"}, {"frequency_cm-1": 347, "symmetry": "B3g", "relative_intensity": null, "raman_active": true, "kinetic_energy": "N 55%, Si 35%", "motion": "shifts SiN₄ groups"}, {"frequency_cm-1": 354, "symmetry": "Ag", "relative_intensity": null, "raman_active": true, "kinetic_energy": "N 99%", "motion": "bends SiN₄ groups"}, {"frequency_cm-1": 356, "symmetry": "B3u (∥ a)", "relative_intensity": 2, "raman_active": false, "kinetic_energy": "N 47%, Si 45%", "motion": "shifts SiN₄ groups"}, {"frequency_cm-1": 362, "symmetry": "B1u (∥ c)", "relative_intensity": 1, "raman_active": false, "kinetic_energy": "N 67%, Mg 30%", "motion": "bends SiN₄ groups"}, {"frequency_cm-1": 379, "symmetry": "B1g", "relative_intensity": null, "raman_active": true, "kinetic_energy": "Mg 57%, N 40%"}, {"frequency_cm-1": 390, "symmetry": "B1u (∥ c)", "relative_intensity": 0, "raman_active": false, "kinetic_energy": "N 67%, Mg 32%", "motion": "bends SiN₄ groups"}, {"frequency_cm-1": 412, "symmetry": "B1g", "relative_intensity": null, "raman_active": true, "kinetic_energy": "N 71%, Si 21%"}, {"frequency_cm-1": 412, "symmetry": "Au", "relative_intensity": null, "raman_active": false, "kinetic_energy": "N 95%", "motion": "bends SiN₄ groups"}, {"frequency_cm-1": 417, "symmetry": "B2u (∥ b)", "relative_intensity": 2, "raman_active": false, "kinetic_energy": "N 49%, Mg 30%, Si 20%", "motion": "stretches Mg–N"}, {"frequency_cm-1": 418, "symmetry": "B2g", "relative_intensity": null, "raman_active": true, "kinetic_energy": "N 54%, Mg 24%, Si 20%"}, {"frequency_cm-1": 418, "symmetry": "B3g", "relative_intensity": null, "raman_active": true, "kinetic_energy": "N 68%, Si 22%"}, {"frequency_cm-1": 418, "symmetry": "B3u (∥ a)", "relative_intensity": 1, "raman_active": false, "kinetic_energy": "N 69%, Si 20%"}, {"frequency_cm-1": 424, "symmetry": "Ag", "relative_intensity": null, "raman_active": true, "kinetic_energy": "N 54%, Mg 27%, Si 18%"}, {"frequency_cm-1": 435, "symmetry": "B1u (∥ c)", "relative_intensity": 0, "raman_active": false, "kinetic_energy": "N 79%, Si 16%", "motion": "turns SiN₄ groups"}, {"frequency_cm-1": 437, "symmetry": "Au", "relative_intensity": null, "raman_active": false, "kinetic_energy": "N 55%, Mg 24%, Si 21%"}, {"frequency_cm-1": 494, "symmetry": "B2u (∥ b)", "relative_intensity": 51, "raman_active": false, "kinetic_energy": "N 44%, Mg 44%", "motion": "stretches Mg–N"}, {"frequency_cm-1": 495, "symmetry": "B2g", "relative_intensity": null, "raman_active": true, "kinetic_energy": "N 46%, Mg 43%", "motion": "stretches Mg–N"}, {"frequency_cm-1": 504, "symmetry": "B1u (∥ c)", "relative_intensity": 11, "raman_active": false, "kinetic_energy": "N 86%", "motion": "bends SiN₄ groups"}, {"frequency_cm-1": 515, "symmetry": "Au", "relative_intensity": null, "raman_active": false, "kinetic_energy": "N 89%", "motion": "bends SiN₄ groups"}, {"frequency_cm-1": 524, "symmetry": "Ag", "relative_intensity": null, "raman_active": true, "kinetic_energy": "N 96%", "motion": "bends SiN₄ groups"}, {"frequency_cm-1": 525, "symmetry": "B1g", "relative_intensity": null, "raman_active": true, "kinetic_energy": "N 89%", "motion": "stretches Mg–N"}, {"frequency_cm-1": 526, "symmetry": "B3g", "relative_intensity": null, "raman_active": true, "kinetic_energy": "N 84%", "motion": "bends SiN₄ groups"}, {"frequency_cm-1": 527, "symmetry": "B3u (∥ a)", "relative_intensity": 27, "raman_active": false, "kinetic_energy": "N 78%", "motion": "bends SiN₄ groups"}, {"frequency_cm-1": 536, "symmetry": "B2g", "relative_intensity": null, "raman_active": true, "kinetic_energy": "N 71%, Mg 24%", "motion": "stretches Mg–N"}, {"frequency_cm-1": 536, "symmetry": "B2u (∥ b)", "relative_intensity": 23, "raman_active": false, "kinetic_energy": "N 63%, Mg 24%", "motion": "bends SiN₄ groups"}, {"frequency_cm-1": 566, "symmetry": "Au", "relative_intensity": null, "raman_active": false, "kinetic_energy": "N 98%", "motion": "bends SiN₄ groups"}, {"frequency_cm-1": 580, "symmetry": "Ag", "relative_intensity": null, "raman_active": true, "kinetic_energy": "N 99%", "motion": "bends SiN₄ groups"}, {"frequency_cm-1": 582, "symmetry": "B1u (∥ c)", "relative_intensity": 5, "raman_active": false, "kinetic_energy": "N 64%, Mg 33%", "motion": "bends SiN₄ groups"}, {"frequency_cm-1": 584, "symmetry": "B2g", "relative_intensity": null, "raman_active": true, "kinetic_energy": "N 66%, Si 33%", "motion": "bends SiN₄ groups"}, {"frequency_cm-1": 585, "symmetry": "B2u (∥ b)", "relative_intensity": 61, "raman_active": false, "kinetic_energy": "N 74%, Si 24%", "motion": "bends SiN₄ groups"}, {"frequency_cm-1": 614, "symmetry": "B1g", "relative_intensity": null, "raman_active": true, "kinetic_energy": "N 69%, Mg 29%", "motion": "bends SiN₄ groups"}, {"frequency_cm-1": 618, "symmetry": "B3u (∥ a)", "relative_intensity": 0, "raman_active": false, "kinetic_energy": "N 98%", "motion": "bends SiN₄ groups"}, {"frequency_cm-1": 623, "symmetry": "B3g", "relative_intensity": null, "raman_active": true, "kinetic_energy": "N 97%", "motion": "bends SiN₄ groups"}, {"frequency_cm-1": 641, "symmetry": "B2g", "relative_intensity": null, "raman_active": true, "kinetic_energy": "N 58%, Si 35%", "motion": "stretches Si–N antisymmetrically"}, {"frequency_cm-1": 642, "symmetry": "Au", "relative_intensity": null, "raman_active": false, "kinetic_energy": "N 57%, Si 41%", "motion": "stretches Si–N antisymmetrically"}, {"frequency_cm-1": 645, "symmetry": "B3g", "relative_intensity": null, "raman_active": true, "kinetic_energy": "N 54%, Si 44%", "motion": "stretches Si–N antisymmetrically"}, {"frequency_cm-1": 645, "symmetry": "B1u (∥ c)", "relative_intensity": 87, "raman_active": false, "kinetic_energy": "N 58%, Si 39%", "motion": "stretches Si–N antisymmetrically"}, {"frequency_cm-1": 647, "symmetry": "B3u (∥ a)", "relative_intensity": 100, "raman_active": false, "kinetic_energy": "N 59%, Si 40%", "motion": "stretches Si–N antisymmetrically"}, {"frequency_cm-1": 657, "symmetry": "B2u (∥ b)", "relative_intensity": 12, "raman_active": false, "kinetic_energy": "N 58%, Si 35%", "motion": "stretches Si–N antisymmetrically"}, {"frequency_cm-1": 663, "symmetry": "Ag", "relative_intensity": null, "raman_active": true, "kinetic_energy": "N 53%, Si 45%", "motion": "stretches Si–N antisymmetrically"}, {"frequency_cm-1": 699, "symmetry": "B1g", "relative_intensity": null, "raman_active": true, "kinetic_energy": "N 91%", "motion": "stretches Si–N"}, {"frequency_cm-1": 704, "symmetry": "B2g", "relative_intensity": null, "raman_active": true, "kinetic_energy": "N 54%, Si 42%", "motion": "stretches Si–N antisymmetrically"}, {"frequency_cm-1": 705, "symmetry": "Ag", "relative_intensity": null, "raman_active": true, "kinetic_energy": "N 100%", "motion": "stretches Si–N symmetrically"}, {"frequency_cm-1": 709, "symmetry": "Au", "relative_intensity": null, "raman_active": false, "kinetic_energy": "N 98%", "motion": "stretches Si–N symmetrically"}, {"frequency_cm-1": 713, "symmetry": "B1u (∥ c)", "relative_intensity": 5, "raman_active": false, "kinetic_energy": "N 95%", "motion": "stretches Si–N"}, {"frequency_cm-1": 722, "symmetry": "B3g", "relative_intensity": null, "raman_active": true, "kinetic_energy": "N 50%, Si 49%", "motion": "stretches Si–N antisymmetrically"}, {"frequency_cm-1": 722, "symmetry": "B2u (∥ b)", "relative_intensity": 52, "raman_active": false, "kinetic_energy": "N 55%, Si 42%", "motion": "stretches Si–N antisymmetrically"}, {"frequency_cm-1": 740, "symmetry": "B1g", "relative_intensity": null, "raman_active": true, "kinetic_energy": "N 68%, Si 28%", "motion": "stretches Si–N antisymmetrically"}, {"frequency_cm-1": 771, "symmetry": "B3u (∥ a)", "relative_intensity": 3, "raman_active": false, "kinetic_energy": "N 55%, Si 44%", "motion": "stretches Si–N antisymmetrically"}]}, "structure": {"cell": {"a": 5.839, "b": 10.188, "c": 9.593}, "sites": [["Sr", "4c", 0.25, 0, 0.0898], ["Sr", "8e", 0.1113, 0.1526, 0.4082], ["Mg", "4d", 0.6587, 0.25, 0.25], ["Si", "4c", 0.25, 0, 0.7664], ["N", "8e", 0.0289, 0.0793, 0.6649], ["N", "8e", 0.1221, 0.6284, 0.6353]], "relaxed_in": "r²SCAN", "starting_structure": "a guess, made by putting other elements into another crystal's structure, and relaxing or resizing it with learned potentials"}, "ground_state": {"method": "r²SCAN", "program": "dft", "energy_above_hull_meV_per_atom": 0, "magnetic_order": "none"}, "notes_on_the_results": {"notes": ["The second strongest line, at 645 cm⁻¹, is 87% as strong as the strongest, so a small error could make them change places.", "The Born charges, as means over directions and each element's atoms, are 2.42 for Sr, 1.45 for Mg, 2.62 for Si and −2.83 for N. A line's dipole needn't follow from the mean Born charges, since their principal values run from 1.88 to 2.74 for Sr, from 1.13 to 2.08 for Mg, from 2.13 to 3.06 for Si and from −3.62 to −2.23 for N."]}, "run_times": {"this_property": ["r²SCAN DFPT Γ-point phonons, permittivity and Born charges with their ground state (36 atoms, 45 k-points, further k-points of its own for the field's response): 5.9 min on 16 vCPUs (Intel Xeon)."]}}